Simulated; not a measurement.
{"formula": "RaZn2P2", "space_group": "I4/mmm", "property": "Bader charges", "method": {"name": "r²SCAN, with Bader's analysis of the density", "program": "our DFT code", "known_error": "In our tests on over 100 crystals, our DFT code's and VASP's mean charges of an element differed by 0.01 e in the median, and by about 0.3 e at most, in perchlorates, where our DFT code's match a calculation with all the electrons."}, "notes": ["A Bader charge is not an oxidation state: in a salt it's usually smaller, and in an alloy it also counts how the atoms share the space.", "Our own script averages the atoms' charges, and gives any maximum of the density on a bond between two like atoms of a non-metal or metalloid to those atoms.", "The values leave out spin–orbit coupling.", "The remaining notes are on the crystal's structure and ground state.", "Nearly all the compounds of Ra from which the hull is built are copies of like elements' compounds, so a missing competing phase is likelier than usual."], "caution": "The crystal's structure or ground state is in some doubt; see the notes after the results.", "values": {"mean_charges_e": {"Ra": 1.43, "Zn": 0.62, "P": -1.33}, "mean_basin_volumes_Å3": {"Ra": 29.7, "Zn": 13.5, "P": 27.0}}, "structure": {"cell": {"a": 4.047, "c": 13.51}, "sites": [["Ra", "2a", 0, 0, 0], ["Zn", "4d", 0, 0.5, 0.25], ["P", "4e", 0, 0, 0.3553]], "relaxed_in": "r²SCAN", "starting_structure": "a guess, made by putting other elements into another crystal's structure, with its cell estimated from like compounds, by learned potentials and a fit to DFT's volumes"}, "ground_state": {"method": "r²SCAN", "program": "our DFT code", "energy_above_hull_meV_per_atom": 0, "magnetic_order": "none"}, "notes_on_the_results": {"notes": ["The remaining notes are on the crystal's structure and ground state.", "In r²SCAN, a gap as narrow as this crystal's is often half the real one, or less."]}, "run_times": {"this_property": ["Our DFT code, r²SCAN single point with Bader charges (5 atoms, 400 k-points): 10 s on 4 vCPUs (Intel Xeon)."]}}